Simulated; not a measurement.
{"formula": "BaSr4Cu2N4", "space_group": "P4/ncc", "property": "band gap", "method": {"name": "HSE06, without phonons or spin–orbit coupling, but for the values that name the coupling", "program": "dft", "known_error": "In our tests on 80 compounds of Cu or Ag, HSE06 missed the measured gap by 0.35 eV on average, and was usually too narrow."}, "notes": ["HSE06's band edges were sought on its k-mesh, at points where the ground state's bands lie at or near their edges, and where its own levels pointed to a narrower gap. So a place that symmetry doesn't fix is usually taken from those bands, and is only rough.", "The change that spin–orbit coupling makes to the gap is from HSE06 made self-consistent with it.", "Coordinates of k are in the reciprocal axes of the conventional cell."], "structure": {"origin_choice": 2, "cell": {"a": 8.734, "c": 12.632}, "sites": [["Ba", "4c", 0.25, 0.25, 0.1549], ["Sr", "16g", 0.0798, 0.6318, 0.0931], ["Cu", "8f", 0.0939, 0.9061, 0.25], ["N", "16g", 0.059, 0.6342, 0.8916]], "relaxed_in": "r²SCAN", "starting_structure": "a guess, made by putting other elements into another crystal's structure, and relaxing or resizing it with learned potentials"}, "values": {"band_gap_eV": 0.69, "gap_type": "indirect", "valence_top_at": "near k = (0.4, 0, 0)", "conduction_bottom_at": "Γ", "least_direct_gap_eV": 0.78, "least_direct_gap_at": "Γ", "band_gap_with_spin_orbit_eV": 0.69, "least_direct_gap_with_spin_orbit_eV": 0.75}, "ground_state": {"method": "r²SCAN", "program": "dft", "energy_above_hull_meV_per_atom": 7, "band_gap_eV": 0.07, "magnetic_order": "none"}, "notes_on_the_results": {"notes": ["At their nearest, the two edges' k-points lie 0.29 Å⁻¹ apart."]}, "run_times": {"this_property": ["HSE06 single point with band energies, 4 runs (44 atoms): from 42 s (8 k-points, bands at 4 k-points) to 82 s (8 k-points, bands at 3 k-points) on 32 vCPUs (AMD EPYC), summing to 4.2 min.", "HSE06 single point, 2 runs (44 atoms): 21 s (8 k-points) and 46 s (18 k-points) on 32 vCPUs (AMD EPYC).", "r²SCAN+SOC single point with band energies (44 atoms, 36 k-points, with a search for the band edges over many further k-points): 78 s on 16 vCPUs (AMD EPYC).", "HSE06+SOC single point with band energies, 2 runs (44 atoms, 18 k-points): 30 min (bands at 1 k-point) and 58 min (bands at 5 k-points) on 8 vCPUs (Intel Xeon).", "Together these used 15 vCPU-hours."]}}